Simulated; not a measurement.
{"formula": "TlZn4Sb3O12", "space_group": "R3", "property": "band gap", "method": {"name": "HSE06, without phonons or spin–orbit coupling, but for the values that name the coupling", "program": "dft", "known_error": "In our tests on 31 oxides and halides of Zn, Cd, Ga, In, Ge, Sn or Sb, HSE06's gap was nearly always narrower than the measured one, by 0.55 eV on average."}, "notes": ["HSE06's band edges were sought on its k-mesh, at points where the ground state's bands lie at or near their edges, and where its own levels pointed to a narrower gap. So a place that symmetry doesn't fix is usually taken from those bands, and is only rough.", "The change that spin–orbit coupling makes to the gap is from HSE06 made self-consistent with it.", "Coordinates of k are in the reciprocal axes of the conventional cell."], "values": {"band_gap_eV": 3.3, "gap_type": "indirect", "valence_top_at": "near k = (0.04, 0.02, 0.74)", "conduction_bottom_at": "Γ", "least_direct_gap_eV": 3.99, "least_direct_gap_at": "near k = (0.22, 0.02, 0.16)", "band_gap_with_spin_orbit_eV": 3.3, "least_direct_gap_with_spin_orbit_eV": 3.98}, "structure": {"cell": {"a": 10.926, "c": 7.347}, "sites": [["Tl", "3a", 0, 0, -0.0004], ["Zn", "3a", 0, 0, 0.4755], ["Zn", "9b", 0.117, 0.3651, 0.8755], ["Sb", "9b", 0.016, 0.5719, 0.122], ["O", "9b", 0.0155, 0.608, 0.6243], ["O", "9b", 0.0547, 0.1819, 0.3249], ["O", "9b", 0.1246, 0.3882, 0.6092], ["O", "9b", 0.1784, 0.6937, 0.2904]], "relaxed_in": "r²SCAN", "starting_structure": "a guess, made by putting other elements into another crystal's structure, and relaxing or resizing it with learned potentials"}, "ground_state": {"method": "r²SCAN", "program": "dft", "energy_above_hull_meV_per_atom": 0, "band_gap_eV": 2.49, "band_gap_with_spin_orbit_eV": 2.49, "magnetic_order": "none"}, "run_times": {"this_property": ["HSE06 single point with band energies, 2 runs (20 atoms): 19 s (3×3×3 k-mesh, bands at 2 k-points) and 36 s (54 k-points, bands at 4 k-points) on 16 vCPUs (AMD EPYC).", "HSE06+SOC single point with band energies (20 atoms, 3×3×3 k-mesh, bands at 2 k-points): 4.2 min on 32 vCPUs (Intel Xeon).", "Together these used 2.5 vCPU-hours."]}}